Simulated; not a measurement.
{"property": "local vibrational modes of a defect", "host": "Hf₀.₅Zr₀.₅O₂ in hafnia's polar orthorhombic form, with Hf and Zr in alternate (001) planes", "formula": "HfZrO4", "defect": "N on a site of O paired with N on a site of O", "symbol": "N_O–N_O", "charge": "+4", "space_group_of_the_host": "Pc", "series": ["Local modes of N on a site of O paired with another defect, in Hf₀.₅Zr₀.₅O₂ in hafnia's polar orthorhombic form, with Hf and Zr in alternate (001) planes", "Local modes of N_O–N_O in Hf₀.₅Zr₀.₅O₂ in hafnia's polar orthorhombic form, with Hf and Zr in alternate (001) planes, by charge", "Local modes of N_O–N_O(+4) across hosts"], "method": "Every value is calculated by DFT, and not measured, in the plane-wave PAW program VASP 6.6.1, and is in the meta-GGA r²SCAN unless it's under another method's name. The cell has 96 sites, on the lattice of r²SCAN in our DFT code, with one mean-value k-point, a cutoff of 500 eV and the PAW files Hf_sv_GW, N_GW_new, O_GW_new and Zr_sv_GW. Its charge has a uniform background, and its forces no correction for that. Each run began with a rough one in PBEsol, from neutral atoms, whose mismatch in charge can set off a BRMIX warning there. The form and spin that it starts from were the lowest at this charge in HSE06, in a search of many sites, shapes and spins in our DFT code, on an earlier build, in which this charge is stable for some Fermi levels. That leaves out states whose carrier spreads into the host's bands. Such a search misses a lower form in about 4% of cases. r²SCAN relaxed that start, and moved each light atom (N#2 and N#1) by ±0.02 Å along three axes. The other force constants began as the perfect supercell's in r²SCAN, with guessed springs for new bonds. Those that a local mode needs were then calculated, by further moves along it, until at least 95% of it lay along calculated moves. That analysis is by our own code. To compare methods, the screened hybrid HSE06 and the GGAs PBEsol and RPBE were each set to relax the defect in that cell, and to move it there along the highest of those modes, up to three (only the highest of a degenerate set), allowing for a small change in their shape. All keep that one lattice. Each method's own would change its values. There is no dispersion term, spin–orbit coupling, temperature or zero-point expansion of the lattice.", "lab_check": "For modes of heavier atoms, r²SCAN passed a check against 45 measured lines in semiconductors, with none in an oxide. It found no mode for one. Its harmonic values of the rest were 2.0% off on average and 9% at worst, and its changes between defects in one host were 8% off, with the right sign in 269 of the 270 that were over 3%. HSE06 was about 2% off, and PBEsol and RPBE 3 to 4% too low. Over both H and heavier atoms, 45 isotope shifts were 4.6% off. Most of the measured lines were read in abstracts, reviews and tables, and no mode in a gap of the host's bands was among them.", "known_error": "In 95 defects in oxides, nitrides and other crystals with wide gaps, a cell of about twice this size changed local modes by 0.5% on average and 2.6% at most, but for one that relaxed otherwise. A 2×2×2 k-mesh changed those of about 120 defects by 0.2% on average and 3% at most. Harder PAW files at 950 eV changed 115 defects' modes by 0.5% on average and 7% at most. Moving every atom changed three defects' by at most 0.2%. A mode near a band's edge can count as local in one cell and not in another, and one can be missed if it's weakly localised, above all in a gap, or if it lies mostly on a displaced neighbour. Under 1,000 cm⁻¹ HSE06's values, which come from its forces, are now and then rough. ", "definitions": "A local mode here lies outside the perfect crystal's phonon bands (over 1% above their top, or in a gap and 2.5% clear of them), and has at least 30% of its kinetic energy on the light atoms and their neighbours. The defect's other atoms may have modes of their own, which are given apart, and only where they were calculated and lie over 2% above the bands. The point group is that of the atoms within about 3 Å of the defect, to 0.05 Å. Modes that it makes degenerate are given as one, at their mean, since the cell's shape and its k-points can split them, and can lower the point group too. Wavenumbers are harmonic unless they're called anharmonic, and are for each element's commonest isotope. Whether a mode shows in infrared absorption or Raman scattering isn't calculated. A light atom's force constants and own wavenumbers are with every other atom held, along its three principal axes, and aren't lines of a spectrum. Its quartiles are those of the wavenumbers among which its kinetic energy along that axis is shared once all atoms move. Inside the host's bands these are rough, since they rest mostly on the perfect crystal's force constants, and are no sharp lines. A small v is a vacancy.", "notes": ["In its shape's description a list of an atom's neighbours stops at twelve, so more can lie within its range of lengths."], "structure_in_r²SCAN": {"shape": "One N lies 0.85 Å from a 4-fold site of O, with 1 N at 1.12 Å, 6 O at 2.25 to 2.89 Å, 2 Hf at 2.37 to 2.66 Å and 1 Zr at 2.55 Å. One N lies between the sites, with 1 N at 1.12 Å, 2 Hf at 2.31 to 2.91 Å, 1 Zr at 2.35 Å and 8 O at 2.58 to 2.87 Å. A 4-fold site of O is empty, 2.37 Å from the N and 1.26 Å from the N. Those two atoms are 1.12 Å apart. Of the host's other atoms, these have drawn together: Zr–O from 3.23 to 2.47 Å and Zr–O from 3.23 to 2.30 Å.", "point_group": "C1", "atoms_Å": {"N#1": "0.000 0.000 0.000", "N#2": "-0.985 -0.475 0.243", "Hf#3": "-0.686 -2.307 -1.126", "Zr#4": "-1.003 0.844 2.187", "Hf#5": "2.073 0.443 -1.057", "Hf#6": "-3.467 0.497 -0.914"}, "largest_force_left_eV/Å": 0.01}, "electrons_in_r²SCAN": {"net_spin_μB": 0, "least_gap_within_one_spin_at_the_k_point_eV": 2.33, "energies_of_other_net_spins_above_it_unrelaxed_eV": {"2 μB": 2.75}}, "top_of_the_host's_phonon_bands_in_r²SCAN": "784 cm⁻¹, from the force constants of a perfect cell of 144 sites. Those lack the long-range field of the longest longitudinal optical waves, which may lie higher, or in a gap. Without that field a gap among the optical bands can also close, and a mode in it then isn't listed.", "local_modes": [{"r²SCAN_wavenumber_cm⁻¹": 2203, "degeneracy": 1, "lies": "181% above the host's phonon bands", "motion": "It mainly stretches N#2–N#1.", "shares_of_its_kinetic_energy": {"N#1": 0.51, "N#2": 0.49}, "moves_for_a_longest_of_1": {"N#1": "0.89 0.41 -0.21", "N#2": "-0.86 -0.41 0.20"}, "changes_of_bonds_with_those_moves": {"N#1–N#2": 1.98, "N#2–Hf#6": -0.52, "N#1–Hf#5": -0.95, "N#1–Zr#4": 0.4, "N#1–Hf#3": 0.5}, "isotopes_in_r²SCAN": [{"change": "¹⁵N in place of ¹⁴N at N#2 and N#1", "wavenumber_cm⁻¹": 2129, "shift_cm⁻¹": -74.4}], "by_method_cm⁻¹": {"r²SCAN": 2203, "HSE06": 2346, "PBEsol": 2114, "RPBE": 2110}, "methods'_range_as_%_of_their_mean": 10.7}], "light_atoms_in_r²SCAN": [{"atom": "N#2", "neighbours_Å": {"N#1": 1.12, "Hf#3": 2.307, "Zr#4": 2.349, "Hf#6": 2.906}, "principal_axes": [{"axis": "-0.88 -0.42 0.21", "force_constant_eV/Å²": 123.6, "own_wavenumber_cm⁻¹": 1549, "quartiles_cm⁻¹": [220, 420, 2200]}, {"axis": "-0.13 0.65 0.75", "force_constant_eV/Å²": 14.5, "own_wavenumber_cm⁻¹": 530, "quartiles_cm⁻¹": [510, 530, 560]}, {"axis": "-0.45 0.63 -0.63", "force_constant_eV/Å²": 3.18, "own_wavenumber_cm⁻¹": 249, "quartiles_cm⁻¹": [190, 230, 270]}]}, {"atom": "N#1", "neighbours_Å": {"N#2": 1.12, "Hf#5": 2.369, "Zr#4": 2.55, "Hf#3": 2.658}, "principal_axes": [{"axis": "-0.89 -0.41 0.22", "force_constant_eV/Å²": 129.2, "own_wavenumber_cm⁻¹": 1584, "quartiles_cm⁻¹": [230, 2200, 2200]}, {"axis": "-0.07 0.57 0.82", "force_constant_eV/Å²": 8.34, "own_wavenumber_cm⁻¹": 402, "quartiles_cm⁻¹": [390, 410, 430]}, {"axis": "-0.46 0.71 -0.54", "force_constant_eV/Å²": 3.14, "own_wavenumber_cm⁻¹": 247, "quartiles_cm⁻¹": [210, 240, 270]}]}], "bonds_by_method_Å": {"N#1–N#2": {"r²SCAN": 1.12, "HSE06": 1.108, "PBEsol": 1.133, "RPBE": 1.134}}, "host_crystal": {"primitive_cell_Å": ["0.0000 5.0511 0.0000", "-0.0077 0.0000 5.0781", "5.2654 0.0000 -0.0080"], "supercell_matrices": {"96 sites": [[0, 0, 2], [1, 2, 0], [-2, 0, 1]]}}, "run_times": ["r²SCAN relaxation, force constants and local modes, in VASP, in the small cell (96 atoms): 7,821 s on 16 vCPUs (AMD EPYC).", "HSE06 relaxation and displacements, in VASP, in the small cell (96 atoms): 6,894 s on 32 vCPUs (AMD EPYC).", "PBEsol relaxation and displacements, in VASP, in the small cell (96 atoms): 1,295 s on 16 vCPUs (Intel Xeon).", "RPBE relaxation and displacements, in VASP, in the small cell (96 atoms): 954 s on 16 vCPUs (AMD EPYC).", "r²SCAN single point at another spin, in VASP, in the small cell (96 atoms): 314 s on 16 vCPUs (AMD EPYC)."]}